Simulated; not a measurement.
{"formula": "TlYBeF6", "space_group": "P2_1/m", "property": "effective masses", "method": {"name": "r²SCAN without spin–orbit coupling or phonons, as the bare bands' conductivity masses, averaged over each edge's carriers at 300 K", "program": "The DFT code and BoltzTraP2 26.3.1"}, "notes": ["A carrier's mass is the harmonic mean over directions.", "The distance to the next band is the least at one k-point, among the states within 0.1 eV of the edge.", "Spin–orbit coupling on its heavy atoms can change the masses markedly.", "Coordinates of k are in the reciprocal axes of the conventional cell.", "The remaining notes are on the crystal's structure and ground state.", "The gap of a halide in r²SCAN is typically 25 to 35% too narrow, by our tests.", "With spin–orbit coupling a gap in r²SCAN is usually too narrow, so it needn't be nearer the real one than the gap without."], "caution": "Some of these results are doubtful; see the notes after them.", "values": {"electron_mass_mₑ": 0.98, "electron_masses_by_direction_mₑ": {"along b": 0.69, "at 7° from the normal to the ab plane": 1.0, "at 7° from a": 1.6}, "electron_density_of_states_mass_mₑ": 1.6, "effective_density_of_conduction_states_at_300_K_per_cm3": 5.1e+19, "conduction_bottom_at": "near k = (0, 0.42, 0.5)", "distance_to_the_next_conduction_band_eV": 0.0, "hole_mass_mₑ": 3.2, "hole_masses_by_direction_mₑ": {"at 2° from a": 2.0, "along b": 2.5, "at 2° from the normal to the ab plane": 30}, "hole_density_of_states_mass_mₑ": 7.9, "effective_density_of_valence_states_at_300_K_per_cm3": 5.5e+20, "valence_top_at": "zone-boundary point k = (0.5, 0.5, −0.5)", "distance_to_the_next_valence_band_eV": 0.0}, "structure": {"cell": {"a": 6.454, "b": 5.846, "c": 7.205, "beta": 113.86}, "sites": [["Tl", "2e", 0.0796, 0.25, 0.206], ["Y", "2e", 0.3911, 0.25, 0.8174], ["Be", "2e", 0.7688, 0.25, 0.5357], ["F", "2e", 0.5763, 0.25, 0.6089], ["F", "2e", 0.999, 0.25, 0.7256], ["F", "4f", 0.2441, 0.5367, 0.5964], ["F", "4f", 0.3203, 0.5018, 0.0267]], "relaxed_in": "r²SCAN", "starting_structure": "a guess, made by putting other elements into another crystal's structure, and relaxing or resizing it with learned potentials"}, "ground_state": {"method": "r²SCAN", "program": "dft", "energy_above_hull_meV_per_atom": 0, "magnetic_order": "none"}, "notes_on_the_results": {"notes": ["Two bands meet at the valence top, to within 5 meV."], "on_the_method": {"known_error": "We have no test on bands as narrow as its holes', whose masses depend strongly on the functional, and whose real carriers often hop as small polarons."}}, "run_times": {"this_property": ["r²SCAN single point with band energies, 5 runs (18 atoms, 36 k-points): from 7 s (bands at 77 k-points) to 23 s (bands at 295 k-points) on 16 vCPUs, summing to 63 s.", "r²SCAN single point with band energies (18 atoms, 36 k-points, bands at 2 k-points): 7 s on 4 vCPUs (Intel Xeon).", "BoltzTraP2, band interpolation and Boltzmann transport (18 atoms, 4 bands, 591 irreducible k-points): 7 s on 4 vCPUs (Intel Xeon).", "Together these used 18 vCPU-minutes."]}}